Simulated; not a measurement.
{"series": "Selective deposition: Ru(dmbd)(CO)₃ [tricarbonyl(2,3-dimethylbutadiene)ruthenium] on a layer of each inhibitor on bare Ru(0001)", "what_changes": "the inhibitor", "about": "These values are gathered from the members' own records, and the series may have further members that aren't given here. A pair of members is compared in the methods that have both. The methods disagree on it if two put it in opposite orders, each by more than any stated margin, and it's otherwise too close to tell if one is within that margin. Signs are counted likewise. A percentage is null where the mean size is within the margin. Agreement between methods doesn't show that they're right.", "quantities": [{"quantity": "the whole precursor's adsorption energy on the full layer, in eV", "methods_and_checks": ["Plane-wave PAW DFT on slabs in the DFT code. Learned potentials proposed the structures, r²SCAN+rVV10 converged them, and any other method is a single point on those. Energies have no zero-point terms. Each member has the fastest of its searched reactions, by transition-state theory at 250 °C and 10 Pa, so the sort can change along the series. A product can fall back until its by-product leaves, or until a further step uses it up, which is assumed to take a second. An H atom that splits off an arriving molecule on a metal is assumed not to return. The layer is one packing in a small periodic cell, on an ideal slab, and a missing molecule repeats in every cell. A real layer has a range of gaps, and boundaries and dirt, and can spread aside to make room. A co-reactant can also change it, as by hydrolysing a silane's remaining ligands. So these numbers don't say whether a real film grows. No barrier in a layer has been checked against a measurement. Forty cases on layers were searched again, from another seed and with twice the effort. In r²SCAN+rVV10, 76 bound states moved by 0.06 eV on average (5% of the binding), and three were lower by 0.2 to 0.9 eV. 126 reactions' tops moved by 0.15 eV (13% of their mean distance from the gas's level): 12 were lower by 0.2 to 1.3 eV, and 14 higher by 0.2 to 1.0. So the fastest rate at 250 °C moved over a hundredfold on 17 of 75 faces. Both searches share their potentials and their rules for sites, and can miss the same path. These are calculated steps on ideal slabs, and no forecast of whether or where a film grows, even where the methods agree. A rule that we built on such steps called 22 of 50 published cases of selective deposition rightly (44%), where always saying “no selectivity” gets 25."], "members": [{"member": "AcOH [acetic acid]", "r²SCAN+rVV10": -0.45, "rev-vdW-DF2": -0.36, "optB88-vdW": -0.57}, {"member": "BuSH [butanethiol]", "r²SCAN+rVV10": -0.5, "rev-vdW-DF2": -0.39, "optB88-vdW": -0.63}, {"member": "EtOH [ethanol]", "r²SCAN+rVV10": -0.49, "rev-vdW-DF2": -0.37, "optB88-vdW": -0.6}, {"member": "Hacac [acetylacetone (enol)]", "note": "It binds more strongly beyond a barrier to its entry.", "r²SCAN+rVV10": -0.79, "rev-vdW-DF2": -0.66, "optB88-vdW": -0.94}, {"member": "Si(nPr)(OMe)₃ [trimethoxy(propyl)silane]", "r²SCAN+rVV10": -0.56, "rev-vdW-DF2": -0.42, "optB88-vdW": -0.67}, {"member": "SiMe₂(NMe₂)₂ [bis(dimethylamino)dimethylsilane]", "r²SCAN+rVV10": -0.55, "rev-vdW-DF2": -0.44, "optB88-vdW": -0.69}, {"member": "SiMe₃(NMe₂) [(dimethylamino)trimethylsilane]", "note": "It binds more strongly beyond a barrier to its entry.", "r²SCAN+rVV10": -0.56, "rev-vdW-DF2": -0.45, "optB88-vdW": -0.66}, {"member": "aniline", "note": "It binds more strongly beyond a barrier to its entry.", "r²SCAN+rVV10": -0.89, "rev-vdW-DF2": -0.71, "optB88-vdW": -0.94}, {"member": "butanal", "r²SCAN+rVV10": -0.61, "rev-vdW-DF2": -0.5, "optB88-vdW": -0.75}, {"member": "hexyne [3-hexyne]", "r²SCAN+rVV10": -0.5, "rev-vdW-DF2": -0.37, "optB88-vdW": -0.57}]}, {"quantity": "the energy of the fastest reaction's top on the full layer, from the reactants, in eV"}, {"quantity": "the whole precursor's adsorption energy on the layer with one molecule missing, in eV", "methods_and_checks": ["Plane-wave PAW DFT on slabs in the DFT code. Learned potentials proposed the structures, r²SCAN+rVV10 converged them, and any other method is a single point on those. Energies have no zero-point terms. Each member has the fastest of its searched reactions, by transition-state theory at 250 °C and 10 Pa, so the sort can change along the series. A product can fall back until its by-product leaves, or until a further step uses it up, which is assumed to take a second. An H atom that splits off an arriving molecule on a metal is assumed not to return. The layer is one packing in a small periodic cell, on an ideal slab, and a missing molecule repeats in every cell. A real layer has a range of gaps, and boundaries and dirt, and can spread aside to make room. A co-reactant can also change it, as by hydrolysing a silane's remaining ligands. So these numbers don't say whether a real film grows. No barrier in a layer has been checked against a measurement. Forty cases on layers were searched again, from another seed and with twice the effort. In r²SCAN+rVV10, 76 bound states moved by 0.06 eV on average (5% of the binding), and three were lower by 0.2 to 0.9 eV. 126 reactions' tops moved by 0.15 eV (13% of their mean distance from the gas's level): 12 were lower by 0.2 to 1.3 eV, and 14 higher by 0.2 to 1.0. So the fastest rate at 250 °C moved over a hundredfold on 17 of 75 faces. Both searches share their potentials and their rules for sites, and can miss the same path. These are calculated steps on ideal slabs, and no forecast of whether or where a film grows, even where the methods agree. A rule that we built on such steps called 22 of 50 published cases of selective deposition rightly (44%), where always saying “no selectivity” gets 25."], "members": [{"member": "AcOH [acetic acid]", "r²SCAN+rVV10": -0.54, "rev-vdW-DF2": -0.37, "optB88-vdW": -0.64}, {"member": "BuSH [butanethiol]", "r²SCAN+rVV10": -0.6, "rev-vdW-DF2": -0.53, "optB88-vdW": -0.81}, {"member": "EtOH [ethanol]", "note": "It binds more strongly beyond a barrier to its entry.", "r²SCAN+rVV10": -0.44, "rev-vdW-DF2": -0.33, "optB88-vdW": -0.54}, {"member": "Hacac [acetylacetone (enol)]", "r²SCAN+rVV10": -1.04, "rev-vdW-DF2": -0.69, "optB88-vdW": -0.9}, {"member": "Si(nPr)(OMe)₃ [trimethoxy(propyl)silane]", "note": "No sound bound state of the whole precursor was found, but a pose reacted as DFT relaxed it."}, {"member": "SiMe₂(NMe₂)₂ [bis(dimethylamino)dimethylsilane]", "r²SCAN+rVV10": -3.82, "rev-vdW-DF2": -3.16, "optB88-vdW": -3.07}, {"member": "SiMe₃(NMe₂) [(dimethylamino)trimethylsilane]", "r²SCAN+rVV10": -4.21, "rev-vdW-DF2": -3.62, "optB88-vdW": -3.54}, {"member": "aniline", "r²SCAN+rVV10": -4.36, "rev-vdW-DF2": -3.71, "optB88-vdW": -3.51}, {"member": "butanal", "note": "It binds more strongly beyond a barrier to its entry.", "r²SCAN+rVV10": -1.21, "rev-vdW-DF2": -0.7, "optB88-vdW": -0.7}, {"member": "hexyne [3-hexyne]", "r²SCAN+rVV10": -0.55, "rev-vdW-DF2": -0.46, "optB88-vdW": -0.67}]}, {"quantity": "the energy of the fastest reaction's top on the layer with one molecule missing, from the reactants, in eV"}]}